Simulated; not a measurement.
{"subject": "a clean grain boundary", "material": "ZrN (rock salt)", "boundary": "Σ35 (513)[11-2] symmetric tilt boundary", "method": "Plane-wave PAW DFT in our DFT code, at 0 K, without vibrations or spin–orbit coupling. The cell is a periodic bicrystal of 64 atoms, with two equivalent boundaries about 13 Å apart. r²SCAN relaxed its atoms (to 0.01 eV/Å, from a shaken start in place of the program's test for saddles) and its third vector, with the other two held at r²SCAN's bulk lattice. The boundary's energy is the bicrystal's excess over the perfect crystal, on the same k-points in the plane. The work of separation is the energy to part one boundary into two faces in the same repeat, so it has no plastic work and no larger reconstruction. The faces are as the cut leaves them, and may keep part of the boundary. r²SCAN relaxed the faces on a coarser mesh, and their energy is on the bicrystal's. The values in PBEsol and RPBE are single points on r²SCAN's structures, scaled evenly to each method's own bulk volume. The bicrystal's mesh has 108 k-points, a Gaussian smearing of 0.15 eV is extrapolated to none, and the smooth cutoff's middle is 510 eV in r²SCAN, 480 eV in PBEsol and 480 eV in RPBE. The search for lower electronic states was on for these energies.", "search": "Potentials only proposed the structures. 398 trials, many with annealing, varied the grains' slide and the boundary's number of atoms, in repeats of up to 2 coincidence cells, at the crystal's own composition. Most ran on the learned potential NEP89, and the learned potential PET-MAD ranked the best. The first two searches, which were independent, ended on the same energy. r²SCAN relaxed 5 candidates, and this is the lowest that ended soundly, or the simplest within 0.003 J/m² plus 0.7% of it. The cut is the weakest that the potential found among 47 flat and wavy ones.", "lab_check": "Our energies of conducting compounds' boundaries have no lab check, as we found no usable measurement.", "our_tests": "These are of samples from all our crystals. Of 62 boundaries searched again, about three times as long and from other seeds, 4 fell by 3 to 5% in energy and no other by over 1%. In 30, grains 1.7 times as thick changed the energy by 1.3% on average (at most 6.5%), and the excess volume by 0.03 Å (10% of its mean). Relaxing 13 again, with no symmetry and the program's own tolerances and test for saddles, left 12 within 0.5%, while one grain of the other transformed. On six, VASP's r²SCAN was within 3% of our DFT code's in the work of separation, and in the energy within 4%, or 0.003 J/m² for a twin of 0.02.", "doubts": ["Its work of separation is an upper bound, as a larger repeat or a further search may find a weaker cut."], "geometry": {"relation": "The upper grain is the lower one turned by 180° about the boundary's normal.", "disorientation_deg": 34.0, "lower_grain's_directions": {"x": "[11-2]", "y": "[-5 13 4]"}, "r²SCAN_lattice_constants_A": [4.586, 4.586, 4.586], "in_series": ["symmetric tilt about [11-2], at 122.9° (the tilt angle, which is 0° on (1-10))"]}, "boundary_energy_J_m2": {"r²SCAN": 2.238, "PBEsol": 2.448, "RPBE": 2.026}, "work_of_separation_J_m2": {"r²SCAN": 2.7, "PBEsol": 2.89, "RPBE": 2.08}, "agreement": "The methods agree on the sign of the boundary's energy, and span 19% of r²SCAN's value. The methods agree on the sign of the work of separation, and span 30% of r²SCAN's value.", "r²SCAN_plain_faces": {"about": "r²SCAN relaxed the perfect crystal's slab, 14 Å thick or more and in its smallest repeat, at the flat cut on this plane that the potential found weakest. Where the grains' planes differ, it's the mean of their two slabs. The work to those faces is the work of that cleaving less the boundary's energy.", "work_of_cleaving_the_perfect_crystal_J_m2": 4.94, "work_of_separation_to_those_faces_J_m2": 2.7}, "r²SCAN_form": {"about": "A bond joins unlike atoms within 2.87 Å, so any between like atoms go uncounted. An atom is disturbed if its nearest shells, of twelve or more atoms, lie, as a root mean square, over a tenth of the shortest bond from their places in either grain. A hole's radius is the distance from its middle to the nearest nucleus. Counts are for one boundary.", "excess_volume_A3_per_A2": 0.52, "repeat_in_coincidence_cells": 1, "repeat's_area_A2": 31.1, "the_boundary's_plane_is": "a mirror", "disturbed_atoms_per_nm2": 41.8, "net_bonds_missing_per_nm2": 12.9, "bonds_cut_in_separation_per_nm2": 19.3, "shortest_distances_A": {"bicrystal": {"N–N": 2.57, "N–Zr": 2.09, "Zr–Zr": 3.09}, "bulk": {"N–N": 3.24, "N–Zr": 2.29, "Zr–Zr": 3.24}}, "roomiest_hole's_radius_A": {"bicrystal": 2.26, "bulk": 1.99}}, "r²SCAN_sites": {"about": "The 11 most disturbed of the boundary's unlike sites, and then the bulk's.", "columns": ["element", "height_over_the_boundary_A", "in_each_repeat", "bonds", "shortest_bond_A", "mean_bond_A", "voronoi_volume_A3", "bader_charge_e"], "rows": [["Zr", 0.0, 1, 5, 2.17, 2.24, 13.3, 1.74], ["Zr", 0.0, 1, 5, 2.27, 2.42, 15.7, 1.81], ["N", 0.0, 1, 6, 2.25, 2.4, 14.3, -1.93], ["N", 1.29, 2, 5, 2.09, 2.26, 12.7, -1.79], ["Zr", 1.54, 2, 5, 2.19, 2.29, 14.2, 1.64], ["N", 1.73, 2, 6, 2.27, 2.31, 12.3, -1.97], ["Zr", 2.09, 2, 6, 2.09, 2.31, 12.4, 2.07], ["N", 2.61, 2, 5, 2.19, 2.26, 13.2, -1.9], ["Zr", 3.01, 2, 6, 2.14, 2.28, 11.8, 2.03], ["Zr", 3.68, 2, 6, 2.21, 2.3, 12.1, 2.01], ["N", 3.35, 2, 6, 2.24, 2.29, 12.0, -1.97], ["Zr", "bulk", null, 6, 2.29, 2.29, 12.1, 1.98], ["N", "bulk", null, 6, 2.29, 2.29, 12.1, -1.98]]}, "r²SCAN_other_forms": [{"repeat_in_coincidence_cells": 1, "boundary_energy_J_m2": 2.23, "excess_volume_A3_per_A2": 0.61}, {"repeat_in_coincidence_cells": 2, "boundary_energy_J_m2": 2.339, "excess_volume_A3_per_A2": 0.75}], "r²SCAN_structure": {"about": "The relaxed bicrystal, in Cartesian Å. One boundary lies at z = 12.92, and the other at about 0.", "cell": [[5.617, 0.0, 0.0], [-0.936, 5.538, 0.0], [0.0, 0.0, 25.845]], "atoms": ["N 4.03 3.21 0.00", "Zr -0.78 5.33 0.00", "Zr 3.02 1.19 0.00", "N 1.34 1.64 1.29", "Zr 2.27 3.78 1.54", "N 4.22 0.27 1.73", "Zr 5.14 2.31 2.09", "N 0.44 4.35 2.61", "Zr 2.33 0.87 3.01", "N 3.28 2.94 3.35", "Zr 4.23 5.00 3.68", "N 0.44 1.53 4.12", "Zr 1.40 3.55 4.56", "N 3.29 0.07 4.92", "Zr 4.19 2.15 5.29", "N -0.47 4.20 5.69", "Zr 1.41 0.70 6.08", "N 2.34 2.77 6.46", "Zr 3.27 4.84 6.84", "N 5.15 1.34 7.24", "Zr 0.49 3.38 7.63", "N 1.39 5.47 8.00", "Zr 3.28 1.99 8.37", "N 4.24 4.01 8.81", "Zr 0.45 0.54 9.24", "N 1.40 2.60 9.57", "Zr 2.35 4.67 9.91", "N 4.24 1.19 10.31", "Zr -0.46 3.23 10.84", "N 0.46 5.27 11.19", "Zr 2.41 1.75 11.38", "N 3.34 3.89 11.64", "N 0.66 2.33 12.92", "Zr 5.46 0.21 12.92", "Zr 1.66 4.35 12.92", "N 3.34 3.89 14.21", "Zr 2.41 1.75 14.47", "N 0.46 5.27 14.65", "Zr -0.46 3.23 15.01", "N 4.24 1.19 15.53", "Zr 2.35 4.67 15.93", "N 1.40 2.60 16.28", "Zr 0.45 0.54 16.60", "N 4.24 4.01 17.04", "Zr 3.28 1.99 17.48", "N 1.39 5.47 17.84", "Zr 0.49 3.38 18.21", "N 5.15 1.34 18.61", "Zr 3.27 4.84 19.01", "N 2.34 2.77 19.38", "Zr 1.41 0.70 19.76", "N -0.47 4.20 20.16", "Zr 4.19 2.15 20.56", "N 3.29 0.07 20.92", "Zr 1.40 3.55 21.29", "N 0.44 1.53 21.73", "Zr 4.23 5.00 22.16", "N 3.28 2.94 22.49", "Zr 2.33 0.87 22.84", "N 0.44 4.35 23.24", "Zr 5.14 2.31 23.76", "N 4.22 0.27 24.12", "Zr 2.27 3.78 24.30", "N 1.34 1.64 24.56"]}, "notes_on_the_results": {"doubts": ["In r²SCAN, PBEsol and RPBE the cleaved cell is spin-polarised."]}, "run_times": ["search for the boundary's low forms, on the learned potential NEP89 (in LAMMPS) and the learned potential PET-MAD, 2 runs: 294 to 337 s each on 16 vCPUs (Intel Xeon).", "r²SCAN relaxation of the bulk, in our DFT code (2 atoms): 17 s on 16 vCPUs (AMD EPYC).", "r²SCAN relaxation of one form of the boundary, with single points of it and of the perfect crystal, in our DFT code, 5 runs (64 to 128 atoms): 338 to 805 s each on 16 vCPUs (AMD EPYC 9755, Intel Xeon, Intel Xeon 6975P-C, Intel Xeon Platinum 8259CL).", "r²SCAN single points of the bicrystal and the perfect crystal, in our DFT code (64 atoms): 547 s on 16 vCPUs (Intel Xeon).", "search for the weakest cut, on the learned potential PET-MAD (64 atoms): 96 s on 16 vCPUs (AMD EPYC).", "r²SCAN relaxation and single point of the cleaved cell, in our DFT code (64 atoms): 8,866 s on 16 vCPUs (Intel Xeon).", "PBEsol relaxation of the bulk, in our DFT code (2 atoms): 16 s on 16 vCPUs (AMD EPYC).", "PBEsol single points of the bicrystal and the perfect crystal, in our DFT code (64 atoms): 17 s on one H100.", "PBEsol single point of the cleaved cell, in our DFT code (64 atoms): 32 s on one H100.", "RPBE relaxation of the bulk, in our DFT code (2 atoms): 15 s on 16 vCPUs (AMD EPYC).", "RPBE single points of the bicrystal and the perfect crystal, in our DFT code (64 atoms): 19 s on one H100.", "RPBE single point of the cleaved cell, in our DFT code (64 atoms): 32 s on one H100.", "r²SCAN single points of the bicrystal and the perfect crystal, in our DFT code, 2 runs (64 to 128 atoms): 40 to 59 s each on one H100.", "search for the perfect crystal's weakest flat cut, on the learned potential PET-MAD (38 atoms): 18 s on 8 vCPUs (Intel Xeon).", "r²SCAN relaxation and single point of the cleaved cell, in our DFT code (38 atoms): 97 s on one H100."]}